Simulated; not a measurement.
{"material": "F-43m CdTe(110) on P6₃/mmc LiO(10-12)", "family": "junctions of semiconductors and insulators", "design": {"substrate": "LiO", "film": "CdTe", "fit": 1}, "method": "One abrupt interface between two stoichiometric slabs in vacuum, at 0 K, with the film strained to the substrate. Indices are on the axes of each space group's standard setting. Each crystal was relaxed beforehand in r²SCAN+rVV10 in VASP. The learned potential PET-MAD ranked its faces and endings, and with D3 chose the arrangement, and but for magnetic metals and some other magnets set the film's thinning and inner displacements and each slab's far face, which DFT holds as they are. r²SCAN+rVV10 in our DFT code (PAW, 480 eV, dipole correction) relaxed up to 6 Å on each side of the interface, and the same atoms of each slab alone, for up to three pairs of endings. The values are those of the pair with the highest work of separation less the cost of its two cuts, which is the potential's less what the bare slabs gain in DFT. Band edges are those of the unstrained bulk crystals in HSE06, plus any spin–orbit shift from r²SCAN in VASP, lined up by the atoms' potentials in each slab's middle, and followed to the interface along any field there.", "check_against_measurements": {"summary": "The valence offsets were compared with published measurements on 103 pairs, whatever face was measured, and the conduction offsets on 40, many of them derived from measured gaps. They were 0.91 and 0.93 eV off (root mean square). Half of the valence offsets were within 0.38 eV, but 19 missed by over 1 eV, and the worst by 3.9 eV. Sorted afterwards, those with a face that is said to be made neutral by a partly filled plane, or with a warning of a field, did no better than predicting no change, and those with a gap of over 6 eV were about 1.2 eV off. The work and the dipole are unchecked. About a fifth of the library was added after this comparison: most of its magnets, ordered alloys and semimetals, every crystal of over 24 atoms, and those with Pr, Nd or a noble gas.", "properties": {"valence offset": {"bar": "missed, with a mean error in a change of 0.92 eV, against a bar of 0.35 and 1.76 for predicting no change", "least_change_taken_as_resolved": "0.95 eV"}, "conduction offset": {"bar": "missed, with a mean error in a change of 0.70 eV, against a bar of 0.35 and 1.42 for predicting no change", "least_change_taken_as_resolved": "0.95 eV"}}}, "known_limit": "Our DFT code often warns that a k-mesh, which is shifted off Γ, lacks the crystal's symmetry. For 107 bulk crystals with that warning, the HSE06 gaps were within 0.1 eV of VASP's. Its effect on the slabs is untested.", "warnings": ["Nothing tests how far the two crystals would react in time, or whether this interface could be grown. Other faces, endings or oxygen contents can give very different values."], "substrate": {"formula": "LiO", "space_group": "P6_3/mmc", "lattice_lengths_A": [3.1, 3.1, 7.562], "face": "(10-12)", "cells_in_the_ending": 1, "outer_planes_before_relaxing": "O, LiO at 0.6 Å, Li₂O at 0.8 Å, Li at 1.2 Å", "on_the_relaxed_bare_face": "each element's outermost atom lies at a depth of 0.0 Å for O and 0.2 Å for Li", "hse06_gap_eV": 4.36, "r2scan_rvv10_gap_without_spin_orbit_coupling_eV": 2.72, "spin_orbit_coupling_included": false, "bare_ionisation_energy_eV": 6.3, "bare_electron_affinity_eV": 1.94}, "film": {"formula": "CdTe", "space_group": "F-43m", "lattice_lengths_A": [6.527, 6.527, 6.527], "face": "(110)", "cells_in_the_ending": 1, "outer_planes_before_relaxing": "CdTe, CdTe at 2.3 Å", "on_the_relaxed_bare_face": "each element's outermost atom lies at a depth of 0.0 Å for Te and 0.8 Å for Cd", "note": "The lattice lengths are the unstrained crystal's, and the bare levels the strained film's.", "hse06_gap_eV": 1.29, "r2scan_rvv10_gap_without_spin_orbit_coupling_eV": 1.17, "spin_orbit_coupling_included": true, "bare_ionisation_energy_eV": 5.41, "bare_electron_affinity_eV": 4.12}, "fit": "2 cells of CdTe(110) on 2 of LiO(10-12), with [001] along [1-210], in 57.5 Å² and 168 atoms; the film is strained by +0.5% and −5.0% in the plane and +2.9% along its normal", "values": {"valence_offset_eV": 1.48, "conduction_offset_eV": -1.59, "work_of_separation_J_per_m2": 0.7, "shortest_distance_across_A": 2.27, "interface_dipole_eV": 0.59, "alignment": "straddling (type I), with the lower conduction edge in CdTe and the higher valence edge in CdTe"}, "standard_errors": {}, "definitions": {"valence_offset_eV": "The film's valence edge less the substrate's.", "conduction_offset_eV": "The film's conduction edge less the substrate's.", "work_of_separation_J_per_m2": "The energy to part the interface into two relaxed slabs, with the film still strained.", "shortest_distance_across_A": "The shortest distance between an atom of the substrate and one of the film.", "interface_dipole_eV": "How far joining raises the film's levels against the substrate's, from where a common vacuum level puts them."}, "search": ["the learned potential PET-MAD, with D3's dispersion, relaxed 32 placings of 2 pairs of endings, and has a work of separation of 0.81 J/m² for this one", "LiO ends, before relaxing and in one cell of its face, in O, LiO at 0.6 Å, Li₂O at 0.8 Å, Li at 1.2 Å", "CdTe ends, before relaxing and in one cell of its face, in CdTe, CdTe at 2.3 Å"], "other_endings": ["in the same DFT with LiO ending in LiO, Li at 0.4 Å, O at 1.2 Å, O at 1.7 Å (the cut goes through a plane of Li₂O₂, and leaves it partly filled, with LiO), which ranks 0.31 J/m² behind: valence offset +0.13 eV, conduction offset −2.94 eV, dipole +0.78 eV and work of separation 0.42 J/m², with a bare ionisation energy of 4.76 eV for LiO and Cd–O nearest across (its joined cell's furthest atom, of Cd, moved 0.85 Å)"], "bonding": "shortest distance across 2.27 Å (Cd–O, the film's atom first); contacts within 1.17 times their covalent radii and 0.7 Å of both atoms' shortest: Cd–O 3.5 per nm² at 2.27–2.40 Å, Te–Li 7.0 per nm² at 2.88–3.11 Å, Cd–Li 1.7 per nm² at 2.95 Å", "structure": {"cell_A": [[6.201, 0.0, 0.0], [0.0, 9.275, 0.0], [0.0, 0.0, 53.76]], "symbols": "O Li O Li Li O Li O O Li O Li Li O Li O O Li O Li Li O Li O O Li O Li Li O Li O O Li O Li Li O Li O O Li O Li Li O Li O O Li O Li Li O Li O O Li O Li Li O Li O O Li O Li Li O Li O O Li O Li Li O Li O O Li O Li Li O Li O O Li O Li Li O Li O O Li O Li Li O Li O O Li O Li Li O Li O O Li O Li Li O Li O O Li O Li Li O Li O Cd Te Cd Te Cd Te Cd Te Cd Te Cd Te Cd Te Cd Te Cd Te Cd Te Cd Te Cd Te Cd Te Cd Te Cd Te Cd Te Cd Te Cd Te Cd Te Cd Te", "substrate_atoms": 128, "positions_from_the_learned_potential_A": [[3.1, 1.16, 6.77], [1.56, 5.27, 7.0], [0.01, 6.24, 7.26], [1.54, 7.88, 7.42], [3.1, 2.79, 7.69], [3.1, 9.12, 7.53], [1.55, 0.95, 7.65], [0.01, 4.9, 8.03], [1.55, 2.67, 8.86], [3.1, 6.64, 9.17], [1.55, 7.76, 9.51], [3.1, 9.22, 9.54], [1.55, 4.55, 9.63], [1.55, 1.39, 9.68], [0.0, 2.48, 10.03], [1.55, 6.49, 10.36], [3.1, 4.19, 10.97], [1.55, 8.2, 11.4], [0.0, 0.07, 11.68], [1.55, 1.5, 11.76], [3.1, 6.14, 11.76], [3.1, 2.93, 11.84], [1.55, 4.08, 12.13], [0.0, 8.09, 12.57], [1.55, 5.74, 13.14], [3.1, 0.48, 13.59], [1.55, 1.62, 13.87], [3.1, 3.06, 13.95], [1.55, 7.69, 13.95], [1.55, 4.49, 14.03], [0.0, 5.63, 14.32], [1.55, 0.37, 14.76], [3.1, 7.3, 15.33], [1.55, 2.03, 15.78], [0.0, 3.18, 16.06], [1.55, 4.61, 16.14], [3.1, 9.25, 16.14], [3.1, 6.04, 16.22], [1.55, 7.19, 16.51], [0.0, 1.92, 16.95], [1.55, 8.85, 17.52], [3.1, 3.59, 17.97], [1.55, 4.73, 18.25], [3.1, 6.17, 18.33], [1.55, 1.53, 18.33], [1.55, 7.6, 18.41], [0.0, 8.74, 18.7], [1.55, 3.48, 19.13], [3.12, 1.16, 19.73], [1.57, 5.17, 20.09], [6.2, 6.26, 20.39], [1.58, 7.73, 20.5], [3.08, 3.09, 20.55], [3.11, 9.17, 20.58], [1.55, 1.02, 20.86], [6.19, 5.0, 21.25], [1.53, 2.74, 21.87], [3.12, 6.75, 22.46], [1.54, 7.85, 22.45], [0.04, 9.18, 22.63], [1.55, 4.78, 22.45], [1.55, 1.45, 22.7], [0.04, 2.44, 23.11], [1.49, 6.58, 23.28], [0.0, 1.16, 6.77], [4.66, 5.27, 7.0], [3.11, 6.24, 7.26], [4.64, 7.88, 7.42], [0.0, 2.79, 7.69], [6.2, 9.12, 7.53], [4.65, 0.95, 7.65], [3.11, 4.9, 8.03], [4.66, 2.67, 8.86], [0.0, 6.64, 9.17], [4.65, 7.76, 9.51], [6.2, 9.22, 9.54], [4.65, 4.55, 9.63], [4.65, 1.39, 9.68], [3.1, 2.48, 10.03], [4.65, 6.49, 10.36], [0.0, 4.19, 10.97], [4.65, 8.2, 11.4], [3.1, 0.07, 11.68], [4.65, 1.5, 11.76], [6.2, 6.14, 11.76], [6.2, 2.93, 11.84], [4.65, 4.08, 12.13], [3.1, 8.09, 12.57], [4.65, 5.74, 13.14], [6.2, 0.48, 13.59], [4.65, 1.62, 13.87], [6.2, 3.06, 13.95], [4.65, 7.69, 13.95], [4.65, 4.49, 14.03], [3.1, 5.63, 14.32], [4.65, 0.37, 14.76], [6.2, 7.3, 15.33], [4.65, 2.03, 15.78], [3.1, 3.18, 16.06], [4.65, 4.61, 16.14], [6.2, 9.25, 16.14], [6.2, 6.04, 16.22], [4.65, 7.19, 16.51], [3.1, 1.92, 16.95], [4.65, 8.85, 17.52], [6.2, 3.59, 17.97], [4.65, 4.73, 18.25], [6.2, 6.17, 18.33], [4.65, 1.53, 18.33], [4.65, 7.6, 18.41], [3.1, 8.74, 18.7], [4.65, 3.48, 19.13], [6.18, 1.17, 19.72], [4.64, 5.16, 20.08], [3.11, 6.29, 20.44], [4.62, 7.76, 20.5], [0.02, 3.11, 20.47], [6.18, 9.18, 20.58], [4.64, 1.06, 20.94], [3.12, 5.04, 21.31], [4.61, 2.78, 22.09], [6.19, 6.74, 22.23], [4.69, 7.85, 22.63], [3.06, 9.18, 22.7], [4.66, 4.79, 22.48], [4.63, 1.46, 22.87], [3.03, 2.43, 23.31], [4.72, 6.56, 23.43], [3.28, 8.91, 46.17], [4.57, 6.59, 46.99], [5.83, 6.59, 44.48], [1.23, 8.91, 44.32], [2.81, 8.89, 42.01], [4.4, 6.57, 42.01], [5.91, 6.57, 39.64], [1.29, 8.89, 39.64], [2.81, 8.89, 37.26], [4.4, 6.57, 37.26], [5.91, 6.57, 34.89], [1.29, 8.89, 34.89], [2.81, 8.89, 32.51], [4.4, 6.57, 32.51], [5.91, 6.57, 30.14], [1.29, 8.89, 30.14], [2.87, 8.7, 27.82], [4.61, 6.54, 27.61], [6.2, 6.71, 25.15], [1.53, 9.02, 25.43], [3.28, 4.27, 46.17], [4.57, 1.95, 46.99], [5.83, 1.95, 44.48], [1.23, 4.27, 44.32], [2.81, 4.25, 42.01], [4.4, 1.94, 42.01], [5.91, 1.94, 39.64], [1.29, 4.25, 39.64], [2.81, 4.25, 37.26], [4.4, 1.94, 37.26], [5.91, 1.94, 34.89], [1.29, 4.25, 34.89], [2.81, 4.25, 32.51], [4.4, 1.94, 32.51], [5.91, 1.94, 30.14], [1.29, 4.25, 30.14], [2.79, 4.43, 27.72], [4.2, 1.96, 27.94], [0.12, 1.91, 26.26], [1.39, 4.16, 25.24]], "relaxed_positions_A": [[3.1, 1.16, 6.77], [1.56, 5.27, 7.0], [0.01, 6.24, 7.26], [1.54, 7.88, 7.42], [3.1, 2.79, 7.69], [3.1, 9.12, 7.53], [1.55, 0.95, 7.65], [0.01, 4.9, 8.03], [1.55, 2.67, 8.86], [3.1, 6.64, 9.17], [1.55, 7.76, 9.51], [3.1, 9.22, 9.54], [1.55, 4.55, 9.63], [1.55, 1.39, 9.68], [0.0, 2.48, 10.03], [1.55, 6.49, 10.36], [3.1, 4.19, 10.97], [1.55, 8.2, 11.4], [0.0, 0.07, 11.68], [1.55, 1.5, 11.76], [3.1, 6.14, 11.76], [3.1, 2.93, 11.84], [1.55, 4.08, 12.13], [0.0, 8.09, 12.57], [1.55, 5.74, 13.14], [3.1, 0.48, 13.59], [1.55, 1.62, 13.87], [3.1, 3.06, 13.95], [1.55, 7.69, 13.95], [1.55, 4.49, 14.03], [0.0, 5.63, 14.32], [1.55, 0.37, 14.76], [3.1, 7.3, 15.33], [1.55, 2.03, 15.78], [0.0, 3.18, 16.06], [1.55, 4.61, 16.14], [3.1, 9.25, 16.14], [3.1, 6.04, 16.22], [1.55, 7.19, 16.51], [0.0, 1.92, 16.95], [1.55, 8.85, 17.52], [3.1, 3.59, 17.97], [1.55, 4.73, 18.25], [3.1, 6.17, 18.33], [1.55, 1.53, 18.33], [1.55, 7.6, 18.41], [0.0, 8.74, 18.7], [1.55, 3.48, 19.13], [3.12, 1.16, 19.73], [1.57, 5.16, 20.1], [6.19, 6.26, 20.39], [1.58, 7.72, 20.52], [3.08, 3.08, 20.57], [3.11, 9.17, 20.59], [1.55, 1.01, 20.88], [6.19, 5.0, 21.25], [1.54, 2.74, 21.9], [3.12, 6.73, 22.49], [1.54, 7.83, 22.46], [0.05, 9.16, 22.68], [1.55, 4.77, 22.47], [1.55, 1.45, 22.72], [0.04, 2.43, 23.15], [1.48, 6.57, 23.3], [0.0, 1.16, 6.77], [4.66, 5.27, 7.0], [3.11, 6.24, 7.26], [4.64, 7.88, 7.42], [0.0, 2.79, 7.69], [6.2, 9.12, 7.53], [4.65, 0.95, 7.65], [3.11, 4.9, 8.03], [4.66, 2.67, 8.86], [0.0, 6.64, 9.17], [4.65, 7.76, 9.51], [6.2, 9.22, 9.54], [4.65, 4.55, 9.63], [4.65, 1.39, 9.68], [3.1, 2.48, 10.03], [4.65, 6.49, 10.36], [0.0, 4.19, 10.97], [4.65, 8.2, 11.4], [3.1, 0.07, 11.68], [4.65, 1.5, 11.76], [6.2, 6.14, 11.76], [6.2, 2.93, 11.84], [4.65, 4.08, 12.13], [3.1, 8.09, 12.57], [4.65, 5.74, 13.14], [6.2, 0.48, 13.59], [4.65, 1.62, 13.87], [6.2, 3.06, 13.95], [4.65, 7.69, 13.95], [4.65, 4.49, 14.03], [3.1, 5.63, 14.32], [4.65, 0.37, 14.76], [6.2, 7.3, 15.33], [4.65, 2.03, 15.78], [3.1, 3.18, 16.06], [4.65, 4.61, 16.14], [6.2, 9.25, 16.14], [6.2, 6.04, 16.22], [4.65, 7.19, 16.51], [3.1, 1.92, 16.95], [4.65, 8.85, 17.52], [6.2, 3.59, 17.97], [4.65, 4.73, 18.25], [6.2, 6.17, 18.33], [4.65, 1.53, 18.33], [4.65, 7.6, 18.41], [3.1, 8.74, 18.7], [4.65, 3.48, 19.13], [6.18, 1.16, 19.72], [4.64, 5.15, 20.09], [3.12, 6.28, 20.45], [4.62, 7.75, 20.54], [0.02, 3.09, 20.5], [6.18, 9.18, 20.58], [4.64, 1.06, 20.97], [3.12, 5.03, 21.32], [4.62, 2.77, 22.1], [6.18, 6.73, 22.24], [4.68, 7.83, 22.65], [3.06, 9.15, 22.75], [4.67, 4.77, 22.5], [4.64, 1.46, 22.9], [3.03, 2.41, 23.3], [4.73, 6.55, 23.46], [3.27, 8.91, 46.22], [4.56, 6.59, 47.03], [5.82, 6.59, 44.52], [1.22, 8.9, 44.37], [2.8, 8.89, 42.06], [4.39, 6.57, 42.06], [5.9, 6.57, 39.69], [1.29, 8.89, 39.69], [2.8, 8.89, 37.31], [4.39, 6.57, 37.31], [5.9, 6.57, 34.94], [1.29, 8.89, 34.94], [2.8, 8.89, 32.56], [4.39, 6.57, 32.56], [5.9, 6.57, 30.19], [1.29, 8.89, 30.19], [2.86, 8.69, 27.88], [4.59, 6.53, 27.66], [6.2, 6.71, 25.19], [1.55, 9.02, 25.46], [3.27, 4.27, 46.22], [4.56, 1.95, 47.03], [5.82, 1.95, 44.52], [1.22, 4.27, 44.37], [2.8, 4.25, 42.06], [4.39, 1.93, 42.06], [5.9, 1.93, 39.69], [1.29, 4.25, 39.69], [2.8, 4.25, 37.31], [4.39, 1.93, 37.31], [5.9, 1.93, 34.94], [1.29, 4.25, 34.94], [2.8, 4.25, 32.56], [4.39, 1.93, 32.56], [5.9, 1.93, 30.19], [1.29, 4.25, 30.19], [2.77, 4.42, 27.77], [4.19, 1.95, 27.98], [0.12, 1.88, 26.3], [1.37, 4.15, 25.28]], "largest_force_eV_per_A": 0.046}, "run_times": ["structure search with the learned potential PET-MAD and D3 (168 atoms): 421 s on 16 vCPUs (AMD EPYC).", "r²SCAN+rVV10 potentials and edges of a bulk crystal in our DFT code, 2 runs (2 to 8 atoms): 4 s each on 16 vCPUs (AMD EPYC).", "HSE06 band edges of a bulk crystal in our DFT code, 2 runs (2 to 8 atoms): 3 to 9 s each on 16 vCPUs (AMD EPYC).", "r²SCAN+rVV10 relaxation of a slab in our DFT code, 5 runs (40 to 168 atoms): 46 to 471 s each on 16 vCPUs (AMD EPYC).", "r²SCAN+rVV10 single point of a slab in our DFT code, 5 runs (40 to 168 atoms): 27 to 121 s each on 16 vCPUs (AMD EPYC)."]}